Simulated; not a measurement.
{"series": "Core-level shifts of Ag in β-Si₃N₄", "what_changes": "its site, its partner and the charge", "about": "These values are gathered from the members' own records, and the series may have further members that aren't given here. A pair of members is compared in the methods that have both. The methods disagree on it if two put it in opposite orders, each by more than any stated margin, and it's otherwise too close to tell if one is within that margin. Signs are counted likewise. A percentage is null where the mean size is within the margin. Agreement between methods doesn't show that they're right.", "quantities": [{"quantity": "its Ag 3d shift, against the line of Ag_Si(-3) in the same crystal, in eV", "methods_and_checks": ["Each is a ΔSCF shift in VASP, with a whole core hole, on r²SCAN's structure in a cell of 168 sites, and is positive for a higher binding energy. A small v is a vacancy. This method missed its lab check: r²SCAN's shifts of hosts' atoms were a mean 56% off those measured for the same bonds at surfaces, at interfaces and in films, mostly too large at charged defects and too small at neutral ones, and its shifts of guests were 89% off. That of Si–H in silicon had the wrong sign, and no metal's line was checked."], "members": [{"member": "Ag_i(+1)", "note": "The Ag has 9 N at 2.39 to 2.82 Å and 5 Si at 2.75 to 3.08 Å. A list of an atom's neighbours stops at twelve or fourteen, and may skip mere contacts, so more atoms can lie within its range of lengths.", "r²SCAN": 4.52, "HSE06": 4.6, "PBEsol": 4.2}, {"member": "Ag_i(-1)", "note": "The Ag has 5 Si at 2.51 to 3.08 Å and 9 N at 2.52 to 2.97 Å. A list of an atom's neighbours stops at twelve or fourteen, and may skip mere contacts, so more atoms can lie within its range of lengths.", "r²SCAN": 2.52, "HSE06": 2.42, "PBEsol": 2.22}], "agreement": {"margin": 0.1, "all methods": {"on_each_member's_sign": {"agree": 2, "disagree": 0}, "on_each_pair's_order": {"agree": 1, "disagree": 0}}, "HSE06 against r²SCAN": {"on_each_member's_sign": {"agree": 2, "disagree": 0}, "on_each_pair's_order": {"agree": 1, "disagree": 0}, "mean_difference": -0.01, "mean_absolute_difference_as_percent_of_the_mean_size": 2.6, "mean_absolute_difference_in_changes_between_members_as_percent_of_their_mean_size": 9.0}, "PBEsol against r²SCAN": {"on_each_member's_sign": {"agree": 2, "disagree": 0}, "on_each_pair's_order": {"agree": 1, "disagree": 0}, "mean_difference": -0.31, "mean_absolute_difference_as_percent_of_the_mean_size": 8.8, "mean_absolute_difference_in_changes_between_members_as_percent_of_their_mean_size": 1.0}}}]}